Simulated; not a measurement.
{"formula": "Sr3Lu4O9", "space_group": "R3", "property": "phonon spectrum", "method": {"name": "harmonic phonons by finite displacements in r²SCAN", "program": "The DFT code for the forces and phonopy 4.13 for the interpolation, with our own scripts for the force constants and sums", "known_error": "In our tests of r²SCAN on insulators without moments, the highest optical frequency at Γ, without any longitudinal shift, was typically 1.3% from the measured one (91 crystals) and the entropy at 298 K 1.2% (62), with nine in ten within about 6 and 4%, but one soft polar mode was 30% too low."}, "notes": ["The force constants are from frozen waves at 4 distinct wavevectors, on a superlattice that is at least 11 Å across.", "The LO–TO splitting is from Born charges and ε∞ found by perturbation theory with r²SCAN.", "The optical frequencies at Γ are without the shift of the longitudinal modes.", "The sums over the modes are given whether or not the crystal survives to each temperature, and leave out anharmonicity and thermal expansion.", "An instability between the calculated wavevectors could be missed, as could a weak one to a uniform strain.", "The Debye temperature is that of a Debye spectrum with the same mean frequency, and can lie far from the usual one, which rests on the sound waves.", "The dispersion's lines are in the reciprocal axes of the conventional cell, and run from Γ up to the wave that doubles the primitive cell. A point with * is interpolated, which is least sure for the lowest branches, and can make a real mode imaginary. At ζ = 0 the longitudinal modes have their shift for that direction.", "Wavevectors q are in the reciprocal axes of the conventional cell.", "The remaining notes are on the crystal's structure and ground state.", "The gap in r²SCAN is typically 20 to 30% too narrow, by our tests."], "values": {"has_imaginary_modes": false, "highest_frequency_cm-1": 676, "optical_frequencies_at_gamma_cm-1": [76, 85, 85, 103, 103, 114, 134, 140, 141, 141, 158, 158, 170, 170, 185, 185, 185, 197, 204, 204, 229, 229, 238, 255, 255, 259, 270, 294, 326, 326, 367, 367, 386, 386, 412, 454, 454, 454, 490, 490, 515, 515, 554, 604, 674], "highest_longitudinal_frequency_at_gamma_cm-1": 676, "frequencies_at_zone_boundary_cm-1": {"q = (0, 0, 3/2)": [43, 43, 53, 53, 75, 97, 109, 120, 125, 125, 138, 139, 139, 152, 152, 163, 177, 177, 179, 179, 217, 217, 220, 221, 221, 257, 259, 259, 264, 288, 327, 327, 360, 360, 389, 389, 392, 423, 453, 453, 490, 490, 496, 515, 515, 590, 635, 671], "q = (0, 1/2, 1)": [50, 56, 72, 79, 84, 94, 100, 103, 106, 116, 120, 120, 139, 143, 155, 156, 158, 166, 185, 190, 198, 207, 228, 241, 245, 257, 262, 273, 291, 299, 316, 320, 329, 346, 383, 388, 414, 421, 438, 461, 485, 493, 494, 513, 560, 586, 624, 652], "q = (1/2, 0, 1/2)": [52, 62, 72, 75, 89, 94, 95, 103, 110, 116, 120, 128, 132, 138, 148, 150, 161, 171, 180, 196, 199, 212, 217, 232, 246, 255, 262, 284, 287, 309, 313, 318, 338, 347, 383, 389, 418, 426, 432, 459, 479, 490, 494, 515, 559, 591, 631, 648]}, "dispersion_cm-1": {"(ζ, 0, 0)": {"ζ = 0": [0, 0, 0, 76, 85, 87, 103, 104, 114, 134, 140, 141, 143, 158, 163, 170, 171, 185, 185, 187, 197, 204, 204, 229, 238, 238, 255, 259, 270, 274, 294, 326, 365, 367, 378, 386, 412, 420, 454, 454, 475, 490, 509, 515, 554, 597, 604, 674], "ζ = 3/4*": [49, 62, 71, 75, 84, 94, 99, 106, 112, 122, 131, 133, 137, 141, 148, 154, 166, 172, 185, 194, 202, 214, 221, 229, 243, 253, 262, 275, 281, 290, 306, 323, 341, 356, 383, 392, 408, 426, 442, 459, 472, 491, 502, 515, 547, 587, 629, 661], "ζ = 3/2": [50, 56, 72, 79, 84, 94, 100, 103, 106, 116, 120, 120, 139, 143, 155, 156, 158, 166, 185, 190, 198, 207, 228, 241, 245, 257, 262, 273, 291, 299, 316, 320, 329, 346, 383, 388, 414, 421, 438, 461, 485, 493, 494, 513, 560, 586, 624, 652]}, "(ζ, ζ, 0)": {"ζ = 0": [0, 0, 0, 76, 85, 87, 103, 104, 114, 134, 140, 141, 143, 158, 163, 170, 171, 185, 185, 187, 197, 204, 204, 229, 238, 238, 255, 259, 270, 274, 294, 326, 365, 367, 378, 386, 412, 420, 454, 454, 475, 490, 509, 515, 554, 597, 604, 674], "ζ = 1/3*": [63, 69, 75, 79, 86, 87, 90, 93, 98, 105, 124, 127, 133, 138, 155, 162, 172, 176, 183, 186, 197, 217, 223, 233, 241, 258, 271, 278, 295, 301, 316, 319, 327, 342, 384, 396, 400, 425, 428, 468, 482, 494, 499, 502, 562, 590, 635, 643], "ζ = 1/2": [50, 56, 72, 79, 84, 94, 100, 103, 106, 116, 120, 120, 139, 143, 155, 156, 158, 166, 185, 190, 198, 207, 228, 241, 245, 257, 262, 273, 291, 299, 316, 320, 329, 346, 383, 388, 414, 421, 438, 461, 485, 493, 494, 513, 560, 586, 624, 652]}, "(0, 0, ζ)": {"ζ = 0": [0, 0, 0, 85, 85, 85, 103, 103, 115, 138, 140, 141, 141, 158, 158, 170, 170, 185, 185, 189, 198, 204, 204, 229, 229, 254, 255, 255, 259, 294, 326, 326, 367, 367, 386, 386, 409, 413, 454, 454, 490, 490, 495, 515, 515, 593, 627, 676], "ζ = 3/4*": [24, 25, 57, 69, 72, 81, 109, 113, 119, 134, 136, 144, 149, 154, 154, 165, 173, 174, 181, 183, 208, 211, 213, 226, 228, 255, 257, 258, 261, 291, 320, 333, 358, 367, 385, 390, 398, 420, 453, 454, 488, 493, 496, 513, 517, 591, 631, 674], "ζ = 3/2": [43, 43, 53, 53, 75, 97, 109, 120, 125, 125, 138, 139, 139, 152, 152, 163, 177, 177, 179, 179, 217, 217, 220, 221, 221, 257, 259, 259, 264, 288, 327, 327, 360, 360, 389, 389, 392, 423, 453, 453, 490, 490, 496, 515, 515, 590, 635, 671]}}, "density_of_states": {"bin_width_cm-1": 40, "percent_of_modes": [0, 8, 12, 12, 10, 7, 8, 7, 5, 5, 6, 4, 7, 2, 3, 2, 2]}, "mean_frequency_cm-1": 273, "mean_frequency_by_element_cm-1": {"Sr": 136, "Lu": 144, "O": 377}, "debye_temperature_of_the_mean_frequency_K": 525, "widest_gap_cm-1": 23, "branch_groups": [{"branches": 45, "range_cm-1": [0, 562], "kinetic_energy_percent": {"O": 53, "Lu": 27, "Sr": 20}}, {"branches": 1, "range_cm-1": [585, 597], "kinetic_energy_percent": {"O": 98}}, {"branches": 1, "range_cm-1": [604, 635], "kinetic_energy_percent": {"O": 97}}, {"branches": 1, "range_cm-1": [643, 676], "kinetic_energy_percent": {"O": 98}}], "zero_point_energy_meV_per_atom": 50.9, "vibrational_free_energy_meV_per_atom": {"50 K": 51, "100 K": 48, "200 K": 35, "298 K": 13, "600 K": -94, "1000 K": -292}, "vibrational_entropy_J_per_K_mol_atoms": {"50 K": 2.3, "100 K": 7.6, "200 K": 17.6, "298 K": 25.4, "600 K": 41.2, "1000 K": 53.6}, "isochoric_heat_capacity_J_per_K_mol_atoms": {"50 K": 4.7, "100 K": 10.9, "200 K": 17.9, "298 K": 21.0, "600 K": 23.8, "1000 K": 24.5}, "isochoric_specific_heat_at_298_K_J_per_g_K": 0.304, "mean_on_site_force_constant_N_per_m": {"Sr": 115, "Lu": 274, "O": 153}, "rms_displacement_along_one_axis_at_298_K_Å": {"Sr": 0.09, "Lu": 0.066, "O": 0.091}, "rms_displacement_along_one_axis_at_0_K_Å": {"Sr": 0.041, "Lu": 0.029, "O": 0.059}, "rms_displacement_by_axis_at_298_K_Å": {"Sr": {"c": 0.098, "perpendicular to c": 0.085}, "Lu": {"c": 0.064, "perpendicular to c": 0.066}, "O": {"c": 0.09, "perpendicular to c": 0.091}}}, "structure": {"cell": {"a": 5.862, "c": 24.71}, "sites": [["Sr", "3a", 0, 0, 0], ["Sr", "3a", 0, 0, 0.1704], ["Sr", "3a", 0, 0, 0.568], ["Lu", "3a", 0, 0, 0.3047], ["Lu", "3a", 0, 0, 0.4296], ["Lu", "3a", 0, 0, 0.743], ["Lu", "3a", 0, 0, 0.8685], ["O", "9b", 0.0218, 0.6133, 0.0351], ["O", "9b", 0.0821, 0.3449, 0.4775], ["O", "9b", 0.0875, 0.7491, 0.9188]], "relaxed_in": "r²SCAN", "starting_structure": "a guess, made by putting other elements into another crystal's structure, and relaxing or resizing it with learned potentials"}, "ground_state": {"method": "r²SCAN", "program": "dft", "energy_above_hull_meV_per_atom": 53, "magnetic_order": "none"}, "notes_on_the_results": {"notes": ["The zone's boundary is listed only where a wave doubles the cell. The softest mode there has 58% of its kinetic energy on Lu, 29% on Sr and 13% on O, and moves the atoms mostly perpendicular to c."]}, "run_times": {"this_property": ["r²SCAN single point, 33 runs (16 atoms, 4×4×4 k-mesh): 30 to 69 s each on 4 vCPUs, summing to 30 min.", "r²SCAN single point, 112 runs (32 atoms, 32 k-points): 17 to 32 s each on 16 vCPUs (AMD EPYC), summing to 43 min.", "r²SCAN DFPT permittivity and Born charges with their ground state (16 atoms, 49 k-points, further k-points of its own for the field's response): 19 s on 16 vCPUs (AMD EPYC).", "phonopy, phonon spectrum and thermal properties from given force constants (16 atoms): 18 s on 4 vCPUs (Intel Xeon).", "phonopy, phonon density of states from given force constants (16 atoms): 8 s on 4 vCPUs (Intel Xeon).", "phonopy, phonon dispersion from given force constants (16 atoms): 1 s on 4 vCPUs (Intel Xeon).", "Together these used 14 vCPU-hours."]}}